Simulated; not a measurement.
{"title": "Nb dissolved in Ta₄N₅", "series": ["Guests in Ta₄N₅, between the sites", "Guests in Ta₄N₅, on the Ta site", "Nb in conducting nitrides, between the sites", "Nb in conducting nitrides, on a metal's site"], "method": "Plane-wave PAW DFT in our DFT code, in a neutral periodic cell of the ideal crystal, of fixed size, at 0 K, with no zero-point energy or spin–orbit coupling. The learned potential PET-MAD-S 1.6 proposed starting structures, and gives none of the values. r²SCAN relaxed them with quicker settings: a 2×2×2 k-mesh, a smearing of 0.2 eV, coarser grids, larger cores for a host's late metals, and plane waves that fade out around 390 eV. r²SCAN's energies are single points at those structures, on a 5×5×5 mesh (interpolated from a coarser one) with that cutoff at 510 eV and a search for lower electronic and magnetic states, and are extrapolated from a smearing of 0.1 eV to none. PBEsol, RPBE and optB86b-vdW gave single points on the coarse mesh, with spin only where r²SCAN has moments and with those structures stretched to each one's own lattice, and take r²SCAN's correction for the mesh. Tantalum has 13 valence electrons.", "definitions": "A solution energy is that of putting one guest atom in the crystal, and is positive where that costs energy. The guest comes from body-centred cubic Nb. A removed host atom goes to a reservoir at either of two limits. Each is where the host meets that pure element (body-centred cubic Ta; N₂ gas) or, if that comes first, where the other element's vacancies cost nothing. Each method has its own limits, which are named as in r²SCAN. These are outer bounds, which ignore antisites, the host's other compounds and any that the guest would form. A relaxation volume is by how much the defect would swell the crystal at a fixed shape (which the bulk modulus also assumes), from the cell's pressure. The strain energy is roughly what that swelling would take off the solution energy, and hasn't been taken off. A route's highest saddle includes the making of any vacancy, and so is its activation energy in equilibrium, along its easiest direction. Routes and sites that aren't listed aren't compared, and may be lower.", "known_errors": "These solution energies haven't been checked against measurements. Interstitials' barriers in compounds haven't been checked against measurements. In tests, a final mesh 1.6 times as dense moved 9 solution energies by 0.03 eV on average (0.9% of their size, and 0.06 eV at most). Cells of twice the size moved 15 solution energies by 0.05 eV on average (1.4% of their size, and 0.19 eV at most). VASP in our DFT code's place moved 9 solution energies by 0.01 eV on average (0.3% of their size, and 0.03 eV at most).", "host": {"name": "Ta₄N₅", "structure": "rock salt with ordered vacancies on a fifth of the metal sites", "space_group": "I4/m (87)", "r²SCAN lattice constants, Å": [6.864, 6.864, 4.267], "r²SCAN bulk modulus, GPa": 311, "supercell": "135 sites, at least 12.6 Å from their images", "formation energy, eV per atom": {"r²SCAN": -1.26, "PBEsol": -1.26, "RPBE": -0.89, "optB86b-vdW": -1.26}, "r²SCAN mean Bader charges, e": {"Ta": 2.19, "N": -1.75}, "r²SCAN chemical potentials, in eV from the pure elements'": {"Ta-rich": {"Ta": 0.0, "N": -2.27}, "N-rich (where Ta vacancies cost nothing)": {"Ta": -1.96, "N": -0.7}}}, "sites": {"on the Ta site": {"solution energy, eV": {"against pure Ta": {"r²SCAN": -0.04, "PBEsol": 0.06, "RPBE": -0.01, "optB86b-vdW": 0.03}, "Ta-rich": {"r²SCAN": -0.04, "PBEsol": 0.06, "RPBE": -0.01, "optB86b-vdW": 0.03}, "N-rich (where Ta vacancies cost nothing)": {"r²SCAN": -2.0, "PBEsol": -2.78, "RPBE": -1.78, "optB86b-vdW": -2.53}}, "agreement": "r²SCAN, PBEsol, RPBE and optB86b-vdW put its value against pure Ta from -0.04 to 0.06 eV, and differ on its sign.", "in r²SCAN": {"guest's nearest atoms' distances, Å": {"N": [2.1, 2.19, 2.19, 2.21, 2.24, 2.24]}, "guest's Bader charge, e": 1.85, "guest's Bader volume, Å³": 10.9, "guest's moment, μB": 0.0, "relaxation volume, Å³": 0.6, "those distances in the perfect crystal, Å": {"N": [2.07, 2.14, 2.14, 2.17, 2.2, 2.21]}, "guest's distance from the site, Å": 0.02, "largest move of a host atom, Å": 0.05, "strain energy of the fixed cell, eV": 0.0, "atoms around the guest (x y z from it, Å)": "N 0.75 1.96 0.00; N 0.08 -0.20 -2.18; N 0.08 -0.20 2.18; N -2.12 0.62 0.00; N -0.60 -2.16 0.00; N 2.06 -0.90 0.00; Ta -1.20 2.61 0.00; Ta -1.98 0.43 -2.09; Ta -1.98 0.43 2.09; Ta 2.67 1.18 0.00; Ta 2.20 -0.79 -2.09; Ta 2.20 -0.79 2.09; Ta -0.76 -2.23 -2.09; Ta -0.76 -2.23 2.09; Ta 1.45 -3.02 0.00"}}, "added, as an interstitial": {"solution energy, eV": {"r²SCAN": 0.57, "PBEsol": 0.13, "RPBE": 0.78, "optB86b-vdW": 0.24}, "agreement": "r²SCAN, PBEsol, RPBE and optB86b-vdW put it from 0.13 to 0.78 eV, a spread of 114% of r²SCAN's value.", "in r²SCAN": {"form": "The guest lies off the sites, 2.01 Å from the nearest.", "guest's nearest atoms' distances, Å": {"N": [2.21, 2.21, 2.21, 2.21, 2.28, 2.29]}, "guest's Bader charge, e": 1.58, "guest's Bader volume, Å³": 11.3, "guest's moment, μB": 0.0, "relaxation volume, Å³": 7.1, "atoms around the guest (x y z from it, Å)": "N 2.11 -0.63 -0.13; N 0.63 2.11 -0.13; N -2.11 0.63 -0.13; N -0.63 -2.11 -0.13; N 0.00 0.00 2.28; N 0.00 0.00 -2.29; Ta 0.75 1.93 2.06; Ta 1.93 -0.75 2.06; Ta -0.75 -1.93 2.06; Ta -1.93 0.75 2.06; Ta 1.97 -0.76 -2.34; Ta 0.76 1.97 -2.34; Ta -1.97 0.76 -2.34; Ta -0.76 -1.97 -2.34; Ta 1.56 -2.81 -0.13; Ta 2.81 1.56 -0.13; Ta -2.81 -1.56 -0.13; Ta -1.56 2.81 -0.13", "strain energy of the fixed cell, eV": 0.03}}}, "compared": {"Ta-rich": {"lowest of these sites": {"r²SCAN": "Ta site", "PBEsol": "Ta site", "RPBE": "Ta site", "optB86b-vdW": "Ta site"}, "each route's highest saddle over the guest on its lowest site, eV": {"as an interstitial": {"r²SCAN": 5.67, "PBEsol": 5.66, "RPBE": 5.72, "optB86b-vdW": 5.55}}}, "N-rich (where Ta vacancies cost nothing)": {"lowest of these sites": {"r²SCAN": "Ta site", "PBEsol": "Ta site", "RPBE": "Ta site", "optB86b-vdW": "Ta site"}, "each route's highest saddle over the guest on its lowest site, eV": {"as an interstitial": {"r²SCAN": 7.62, "PBEsol": 8.5, "RPBE": 7.49, "optB86b-vdW": 8.1}}}}, "run_times": ["r²SCAN relaxation of the perfect supercell, in our DFT code (135 atoms): 188 s on 16 vCPUs (AMD EPYC).", "r²SCAN single points at the full cutoff, on the fine mesh with a search for lower electronic states, and on the coarse mesh, in our DFT code (135 atoms): 647 s on 16 vCPUs (AMD EPYC).", "single points in PBEsol, RPBE, optB86b-vdW, in our DFT code (135 atoms): 196 s on 8 vCPUs (AMD EPYC).", "relaxations of a reference crystal or molecule in each functional, in our DFT code, 8 runs (1 to 9 atoms): 5 to 170 s each on 8 vCPUs (AMD EPYC).", "a search for single sites' forms with the learned potential PET-MAD-S 1.6, which only proposes structures (135 atoms): 165 s on 4 vCPUs (AMD EPYC).", "r²SCAN relaxations of one site, in our DFT code (135 atoms): 353 s on 8 vCPUs (Intel Xeon 6975P-C).", "r²SCAN single points at the full cutoff, on the fine mesh with a search for lower electronic states, and on the coarse mesh, in our DFT code, 7 runs (135 to 136 atoms): 31 to 46 s each on one H100.", "single points in PBEsol, RPBE, optB86b-vdW, in our DFT code, 2 runs (135 to 136 atoms): 11 to 75 s each on one H100.", "a search for forms and paths with the learned potential PET-MAD-S 1.6, which only proposes structures, 2 runs (136 atoms): 3,788 to 4,183 s each on 8 vCPUs (AMD EPYC).", "a stretch of the search for the lowest path, which is many r²SCAN relaxations and elastic bands, in our DFT code, 3 runs (136 atoms): 615 to 833 s each on one H100.", "a search for forms and paths with the learned potential PET-OMat-S 1.0, which only proposes structures (136 atoms): 3,148 s on 8 vCPUs (AMD EPYC)."]}